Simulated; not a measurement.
{"series": "Core-level shifts of Ta in monoclinic ZrO₂", "what_changes": "its site, its partner and the charge", "about": "These values are gathered from the members' own records, and the series may have further members that aren't given here. A pair of members is compared in the methods that have both. The methods disagree on it if two put it in opposite orders, each by more than any stated margin, and it's otherwise too close to tell if one is within that margin. Signs are counted likewise. A percentage is null where the mean size is within the margin. Agreement between methods doesn't show that they're right.", "quantities": [{"quantity": "its Ta 4f shift, against the line of Ta_Zr(+1) in the same crystal, in eV", "methods_and_checks": ["Each is a ΔSCF shift in VASP, with a whole core hole, on r²SCAN's structure in a cell of 144 sites, and is positive for a higher binding energy. A small v is a vacancy. This method missed its lab check: r²SCAN's shifts of hosts' atoms were a mean 56% off those measured for the same bonds at surfaces, at interfaces and in films, mostly too large at charged defects and too small at neutral ones, and its shifts of guests were 89% off. That of Si–H in silicon had the wrong sign, and no metal's line was checked. In our test on one pair of gas molecules, the frozen core of this PAW file for Ta made the Ta 4f shift 16% larger than all-electron ΔSCF's in PySCF."], "members": [{"member": "Al_Zr–Ta_Zr(0)", "note": "The Ta has 7 O at 1.94 to 2.29 Å.", "r²SCAN": -0.4, "HSE06": -0.42, "PBEsol": -0.38}, {"member": "C_O–Ta_Zr(-1)", "note": "The Ta has 1 C at 1.98 Å and 6 O at 2.01 to 2.27 Å. The site of O that holds C is of kind 1 of 2, which has 4 Zr at 2.15 to 2.27 Å in the perfect crystal.", "r²SCAN": -1.9, "HSE06": -2.03, "PBEsol": -1.74}, {"member": "Ca_Zr–Ta_Zr(-1)", "note": "The Ta has 7 O at 1.86 to 2.26 Å.", "r²SCAN": -0.46, "HSE06": -0.49, "PBEsol": -0.45}, {"member": "Cl_O–Ta_Zr(-2)", "note": "The Ta has 5 O at 2.02 to 2.22 Å, 1 Cl at 2.46 Å and 1 Zr at 2.71 Å. The site of O that holds Cl is of kind 2 of 2, which has 3 Zr at 2.05 to 2.16 Å in the perfect crystal.", "r²SCAN": -4.43, "HSE06": -4.96, "PBEsol": -3.82}, {"member": "Ga_Zr–Ta_Zr(0)", "note": "The Ta has 7 O at 1.94 to 2.28 Å.", "r²SCAN": -0.37, "HSE06": -0.39, "PBEsol": -0.36}, {"member": "Ge_Zr–Ta_Zr(+1)", "note": "The Ta has 7 O at 1.94 to 2.28 Å.", "r²SCAN": -0.22, "HSE06": -0.23, "PBEsol": -0.21}, {"member": "Ge_Zr–Ta_Zr(-1)", "note": "The Ta has 7 O at 1.96 to 2.27 Å.", "r²SCAN": -0.73, "HSE06": -0.74, "PBEsol": -0.68}, {"member": "Hf_Zr–Ta_Zr(+1)", "note": "The Ta has 7 O at 1.94 to 2.22 Å.", "r²SCAN": -0.01, "HSE06": -0.01, "PBEsol": -0.01}, {"member": "La_Zr–Ta_Zr(0)", "note": "The Ta has 7 O at 1.94 to 2.24 Å.", "r²SCAN": -0.31, "HSE06": -0.32, "PBEsol": -0.3}, {"member": "Mg_Zr–Ta_Zr(-1)", "note": "The Ta has 7 O at 1.95 to 2.26 Å.", "r²SCAN": -0.5, "HSE06": -0.52, "PBEsol": -0.48}, {"member": "N_O–Ta_Zr(0)", "note": "The Ta has 1 N at 1.98 Å and 6 O at 1.98 to 2.23 Å. The site of O that holds N is of kind 1 of 2, which has 4 Zr at 2.15 to 2.27 Å in the perfect crystal.", "r²SCAN": -0.82, "HSE06": -0.87, "PBEsol": -0.76}, {"member": "Sc_Zr–Ta_Zr(0)", "note": "The Ta has 7 O at 1.94 to 2.24 Å.", "r²SCAN": -0.24, "HSE06": -0.25, "PBEsol": -0.23}, {"member": "Si_Zr–Ta_Zr(+1)", "note": "The Ta has 7 O at 1.95 to 2.24 Å.", "r²SCAN": -0.36, "HSE06": -0.39, "PBEsol": -0.34}, {"member": "Sr_Zr–Ta_Zr(-1)", "note": "The Ta has 7 O at 1.91 to 2.25 Å.", "r²SCAN": -0.53, "HSE06": -0.56, "PBEsol": -0.52}, {"member": "Ta_Zr–H_i(0)", "note": "The Ta has 1 H at 1.75 Å and 7 O at 1.96 to 2.31 Å.", "r²SCAN": -1.01, "HSE06": -1.13, "PBEsol": -0.95}, {"member": "Ta_Zr–O_i(-1)", "note": "The Ta has 8 O at 1.97 to 2.44 Å.", "r²SCAN": -0.64, "HSE06": -0.68, "PBEsol": -0.6}, {"member": "Ta_Zr–Y_Zr(0)", "note": "The Ta has 7 O at 1.91 to 2.22 Å.", "r²SCAN": -0.25, "HSE06": -0.26, "PBEsol": -0.24}, {"member": "Ta_Zr–v_O(+1)", "note": "The Ta has 6 O at 1.94 to 2.24 Å. The empty site of O is of kind 1 of 2, which has 4 Zr at 2.15 to 2.27 Å in the perfect crystal.", "r²SCAN": -1.08, "HSE06": -1.21, "PBEsol": -0.93}, {"member": "Ta_Zr–v_O(-1)", "note": "The Ta has 6 O at 2.01 to 2.22 Å. The empty site of O is of kind 1 of 2, which has 4 Zr at 2.15 to 2.27 Å in the perfect crystal. With the hole the lowest empty level lies only 0.20 eV in PBEsol above the highest filled one, at this k-point. So some charge may have fallen towards that hole, or another final state may lie close by, and this shift is less sure.", "r²SCAN": -3.15, "HSE06": -3.61, "PBEsol": -2.69}, {"member": "Ta_Zr–v_O(-3)", "note": "The Ta has 4 O at 2.03 to 2.17 Å and 2 Zr at 2.77 to 2.83 Å. The empty site of O is of kind 2 of 2, which has 3 Zr at 2.05 to 2.16 Å in the perfect crystal. With the hole the far atoms feel only part of the charge that they do of a hole in the perfect crystal (68% in r²SCAN, 70% in HSE06 and 67% in PBEsol). So some charge may have fallen towards that hole, or another final state may lie close by, and this shift is less sure.", "r²SCAN": -5.06, "HSE06": -5.56, "PBEsol": -4.46}, {"member": "Ta_Zr–v_Zr(-3)", "note": "The Ta has 7 O at 1.84 to 2.35 Å.", "r²SCAN": -1.06, "HSE06": -1.12, "PBEsol": -1.04}], "agreement": {"margin": 0.1, "all methods": {"on_each_member's_sign": {"agree": 20, "disagree": 0, "too_close_to_tell": 1}, "on_each_pair's_order": {"agree": 184, "disagree": 0, "too_close_to_tell": 26}}, "HSE06 against r²SCAN": {"on_each_member's_sign": {"agree": 20, "disagree": 0, "too_close_to_tell": 1}, "on_each_pair's_order": {"agree": 186, "disagree": 0, "too_close_to_tell": 24}, "mean_difference": -0.106, "mean_absolute_difference_as_percent_of_the_mean_size": 9.4, "mean_absolute_difference_in_changes_between_members_as_percent_of_their_mean_size": 11.6}, "PBEsol against r²SCAN": {"on_each_member's_sign": {"agree": 20, "disagree": 0, "too_close_to_tell": 1}, "on_each_pair's_order": {"agree": 184, "disagree": 0, "too_close_to_tell": 26}, "mean_difference": 0.111, "mean_absolute_difference_as_percent_of_the_mean_size": 9.9, "mean_absolute_difference_in_changes_between_members_as_percent_of_their_mean_size": 12.9}}}]}